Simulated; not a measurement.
{"material": "amorphous Al₅₇Si₃₄Sc₉ oxide", "family": "silicate, aluminate and oxynitride glasses", "design": {"Al": 57, "Mg": 0, "Sr": 0, "La": 0, "Y": 0, "Sc": 9, "Ta": 0, "Ti": 0, "nitrogen": 0}, "nominal_atomic_percent": {"Al": 21.35, "Si": 12.73, "Sc": 3.37, "O": 62.55}, "method": "One small cell of this glass, which a learned potential quenched from the melt. r²SCAN in the DFT code relaxed the atoms without spin, in a cell whose volume the potential had set, and HSE06 was run on the result. A gap lies between a cell's highest filled and lowest empty levels at Γ, so tail and defect states count. The formation energy is from the elements' crystals and O₂ and N₂ molecules, with no correction. The quench is many orders of magnitude faster than any real melt's, and the glass has no hydrogen or pores, so a deposited film may be denser or lighter. This composition may crystallise or unmix when it is really melted.", "check_against_measurements": "None of these values has been checked against measurements.", "atoms_in_the_cell": {"Al": 18, "O": 52, "Sc": 2, "Si": 11}, "shows_crystalline_order": false, "formation_energy_ev_per_atom": -3.073, "r2scan_gap_ev": 4.599, "hse06_gap_ev": 5.727, "relaxation": {"converged": true, "steps": 5, "energy_change_ev": -0.074, "largest_force_left_ev_per_angstrom": 0.046}, "structure_from_the_learned_potential": {"cubic_cell_side_angstrom": 10.187, "positions_angstrom": {"Al": [[7.41, 5.407, 0.856], [4.884, 6.146, 2.842], [10.025, 1.228, 0.57], [9.026, 6.304, 8.479], [5.394, 2.857, 1.885], [0.032, 3.696, 8.819], [3.229, 7.126, 7.981], [8.798, 0.119, 3.532], [8.455, 9.441, 8.683], [7.458, 2.259, 0.071], [8.096, 7.241, 2.701], [6.207, 7.207, 8.607], [5.278, 3.255, 5.646], [0.977, 8.528, 9.648], [7.134, 9.944, 1.264], [1.156, 1.98, 2.749], [2.428, 7.007, 4.77], [2.576, 0.702, 0.938]], "O": [[8.939, 4.386, 7.775], [6.661, 6.253, 2.2], [5.449, 2.645, 3.754], [4.03, 0.785, 8.339], [9.091, 2.412, 6.095], [4.189, 1.833, 0.716], [0.394, 0.607, 7.469], [8.752, 7.247, 4.247], [2.664, 8.457, 3.893], [1.409, 2.129, 1.001], [6.818, 3.848, 6.134], [1.077, 7.403, 0.757], [2.097, 8.445, 8.262], [0.988, 10.178, 0.023], [6.737, 3.784, 0.835], [0.883, 6.609, 5.341], [9.714, 1.223, 2.43], [2.729, 5.524, 8.155], [5.787, 6.524, 7.088], [5.489, 8.94, 6.095], [5.412, 6.765, 4.403], [3.521, 7.253, 6.199], [9.214, 2.643, 9.904], [1.976, 3.298, 3.489], [5.497, 1.479, 5.886], [8.204, 9.009, 2.363], [8.917, 6.871, 6.855], [2.303, 0.614, 2.789], [6.682, 1.455, 1.51], [7.434, 6.194, 9.438], [4.144, 7.058, 1.592], [3.078, 5.761, 3.711], [9.052, 6.059, 1.566], [2.686, 0.378, 5.479], [4.641, 0.102, 3.679], [7.232, 0.612, 4.051], [3.767, 3.742, 6.357], [5.907, 8.851, 0.848], [1.549, 3.237, 8.065], [9.716, 0.096, 4.993], [6.234, 1.817, 9.019], [8.39, 0.292, 0.002], [1.475, 5.005, 1.664], [8.12, 0.267, 7.236], [0.017, 5.352, 9.618], [9.105, 4.842, 5.187], [4.242, 4.331, 2.175], [4.084, 3.425, 8.878], [4.534, 7.509, 9.226], [3.334, 9.384, 0.533], [9.531, 8.09, 9.024], [6.832, 8.818, 8.566]], "Sc": [[5.99, 0.14, 7.379], [2.295, 0.149, 7.362]], "Si": [[4.438, 8.247, 0.596], [0.433, 5.972, 0.929], [8.407, 3.876, 6.28], [2.649, 4.538, 2.721], [2.993, 3.994, 7.784], [4.614, 1.979, 9.298], [3.057, 9.984, 4.026], [5.186, 7.378, 5.855], [9.482, 6.437, 5.413], [9.409, 0.846, 6.377], [5.749, 1.074, 4.298]]}}, "structure_relaxed_by_dft": {"cubic_cell_side_angstrom": 10.187, "positions_angstrom": {"Al": [[7.419, 5.411, 0.865], [4.871, 6.165, 2.847], [10.035, 1.223, 0.573], [9.029, 6.309, 8.484], [5.393, 2.845, 1.884], [0.024, 3.699, 8.802], [3.217, 7.137, 7.976], [8.803, 0.107, 3.54], [8.458, 9.427, 8.672], [7.454, 2.242, 0.059], [8.092, 7.246, 2.718], [6.205, 7.197, 8.601], [5.265, 3.238, 5.673], [0.992, 8.525, 9.658], [7.138, 9.939, 1.248], [1.165, 1.986, 2.751], [2.421, 7.012, 4.776], [2.571, 0.681, 0.946]], "O": [[8.923, 4.399, 7.775], [6.662, 6.263, 2.199], [5.449, 2.625, 3.74], [4.015, 0.782, 8.33], [9.07, 2.423, 6.098], [4.197, 1.821, 0.712], [0.385, 0.633, 7.466], [8.744, 7.286, 4.266], [2.67, 8.445, 3.871], [1.415, 2.126, 1.001], [6.799, 3.867, 6.133], [1.108, 7.39, 0.761], [2.088, 8.457, 8.252], [0.996, 10.177, 0.026], [6.754, 3.782, 0.841], [0.878, 6.615, 5.349], [9.724, 1.224, 2.435], [2.711, 5.537, 8.164], [5.813, 6.518, 7.074], [5.482, 8.943, 6.099], [5.428, 6.778, 4.401], [3.532, 7.253, 6.197], [9.222, 2.639, 9.9], [1.998, 3.287, 3.505], [5.506, 1.474, 5.879], [8.218, 9.014, 2.35], [8.912, 6.89, 6.869], [2.298, 0.605, 2.795], [6.683, 1.446, 1.505], [7.438, 6.196, 9.445], [4.132, 7.058, 1.584], [3.094, 5.761, 3.716], [9.066, 6.056, 1.574], [2.675, 0.365, 5.476], [4.641, 0.081, 3.68], [7.233, 0.6, 4.058], [3.754, 3.758, 6.357], [5.917, 8.839, 0.844], [1.543, 3.256, 8.053], [9.73, 0.112, 4.994], [6.219, 1.819, 9.017], [8.387, 0.304, 10.175], [1.48, 4.993, 1.678], [8.121, 0.255, 7.229], [0.028, 5.353, 9.612], [9.081, 4.866, 5.189], [4.248, 4.329, 2.176], [4.064, 3.42, 8.88], [4.535, 7.514, 9.218], [3.34, 9.374, 0.534], [9.539, 8.09, 9.046], [6.836, 8.808, 8.55]], "Sc": [[5.985, 0.12, 7.373], [2.268, 0.163, 7.342]], "Si": [[4.446, 8.241, 0.59], [0.445, 5.969, 0.925], [8.393, 3.89, 6.272], [2.656, 4.535, 2.741], [2.987, 4.008, 7.785], [4.6, 1.97, 9.29], [3.06, 9.967, 4.026], [5.191, 7.373, 5.857], [9.473, 6.45, 5.425], [9.398, 0.862, 6.377], [5.754, 1.066, 4.303]]}}, "run_times": ["a learned potential's quench at 7 K/ps in LAMMPS, 4 melts to a run, 4 runs (398 to 403 atoms): 3,480 to 5,229 s each on 4 vCPUs (AMD EPYC, Intel Xeon).", "a learned potential's quench of 6 small cells in LAMMPS (80 atoms): 255 s on 4 vCPUs (AMD EPYC).", "r²SCAN relaxation, 6 runs (80 to 83 atoms): 16 to 35 s each on 16 vCPUs (AMD EPYC).", "r²SCAN single point, 6 runs (80 to 83 atoms): 5 to 15 s each on 16 vCPUs (AMD EPYC, Intel Xeon).", "HSE06 single point, 6 runs (80 to 83 atoms): 10 to 22 s each on 16 vCPUs (AMD EPYC, Intel Xeon)."]}